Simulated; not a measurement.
{"series": "Paramagnetic pairs with a vacancy of O in θ-Al₂O₃, at the charge 0", "what_changes": "its partner (a small v is a vacancy)", "about": "These values are gathered from the members' own records, and the series may have further members that aren't given here. A pair of members is compared in the methods that have both. The methods disagree on it if two put it in opposite orders, each by more than any stated margin, and it's otherwise too close to tell if one is within that margin. Signs are counted likewise. A percentage is null where the mean size is within the margin. Agreement between methods doesn't show that they're right.", "quantities": [{"quantity": "the principal hyperfine coupling of ²⁷Al, for the shell and along the axis where it's largest in HSE06, in MHz", "methods_and_checks": ["These are calculated by DFT in VASP, in HSE06, a dielectric-dependent PBE0, r²SCAN and PBEsol, all at HSE06's static structure, with no spin–orbit coupling. Even in the hybrids, a small isotropic part can be off by tens of per cent or more for that reason, as each record's tests on radicals show. Each cell has one k-point. For the same spin density a coupling goes as 1/S. Against measured couplings, HSE06's median error in size was 7% for nuclei other than transition-metal guests' own, which passed our check, and 39% for those, which missed it: d³ and d⁵ ions were too small, and the d⁷ and d⁸ ions of Co, Ni and Cu too large."], "members": [{"member": "F_O, S = 1/2", "note": "on site 1 of O's 3 kinds (3 Al at a mean 1.83 Å in the crystal) and site 3 of O's 3 kinds (3 Al at a mean 1.79 Å in the crystal)", "HSE06": 617.0, "DD-PBE0": 619.0, "r²SCAN": 620.0, "PBEsol": 601.0}, {"member": "H_i, S = 1/2", "note": "on site 3 of O's 3 kinds (3 Al at a mean 1.79 Å in the crystal); never the lowest charge", "HSE06": 477.0, "DD-PBE0": 479.0, "r²SCAN": 476.0, "PBEsol": 470.0}, {"member": "Hf_Al, S = 1/2", "note": "on site 2 of Al's 2 kinds (6 O at a mean 1.93 Å in the crystal) and site 3 of O's 3 kinds (3 Al at a mean 1.79 Å in the crystal)", "HSE06": 233.0, "DD-PBE0": 231.0, "r²SCAN": 237.0, "PBEsol": 247.0}, {"member": "Mg_Al, S = 1/2", "note": "on site 1 of O's 3 kinds (3 Al at a mean 1.83 Å in the crystal) and site 2 of Al's 2 kinds (6 O at a mean 1.93 Å in the crystal); never the lowest charge", "HSE06": 591.0, "DD-PBE0": 593.0, "r²SCAN": 606.0, "PBEsol": 580.0}, {"member": "N_O, S = 1/2", "note": "on site 1 of O's 3 kinds (3 Al at a mean 1.83 Å in the crystal) and site 2 of O's 3 kinds (4 Al at a mean 1.93 Å in the crystal); never the lowest charge", "HSE06": 659.0, "DD-PBE0": 661.0, "r²SCAN": 672.0, "PBEsol": 641.0}, {"member": "Si_Al, S = 1/2", "note": "on site 1 of Al's 2 kinds (4 O at a mean 1.77 Å in the crystal) and site 3 of O's 3 kinds (3 Al at a mean 1.79 Å in the crystal)", "HSE06": 585.0, "DD-PBE0": 586.0, "r²SCAN": 589.0, "PBEsol": 573.0}, {"member": "v_Al, S = 1/2", "note": "on site 1 of Al's 2 kinds (4 O at a mean 1.77 Å in the crystal) and site 1 of O's 3 kinds (3 Al at a mean 1.83 Å in the crystal)", "HSE06": -26.0, "DD-PBE0": -26.3, "r²SCAN": -26.0, "PBEsol": -23.7}], "agreement": {"margin": 1.0, "all methods": {"on_each_member's_sign": {"agree": 7, "disagree": 0}, "on_each_pair's_order": {"agree": 21, "disagree": 0}}, "DD-PBE0 against HSE06": {"on_each_member's_sign": {"agree": 7, "disagree": 0}, "on_each_pair's_order": {"agree": 21, "disagree": 0}, "mean_difference": 0.957, "mean_absolute_difference_as_percent_of_the_mean_size": 0.4, "mean_absolute_difference_in_changes_between_members_as_percent_of_their_mean_size": 0.6}, "r²SCAN against HSE06": {"on_each_member's_sign": {"agree": 7, "disagree": 0}, "on_each_pair's_order": {"agree": 21, "disagree": 0}, "mean_difference": 5.43, "mean_absolute_difference_as_percent_of_the_mean_size": 1.3, "mean_absolute_difference_in_changes_between_members_as_percent_of_their_mean_size": 2.6}, "PBEsol against HSE06": {"on_each_member's_sign": {"agree": 7, "disagree": 0}, "on_each_pair's_order": {"agree": 21, "disagree": 0}, "mean_difference": -6.81, "mean_absolute_difference_as_percent_of_the_mean_size": 2.5, "mean_absolute_difference_in_changes_between_members_as_percent_of_their_mean_size": 4.7}}}, {"quantity": "the principal hyperfine coupling of ¹⁷O, for the shell and along the axis where it's largest in HSE06, in MHz", "methods_and_checks": ["These are calculated by DFT in VASP, in HSE06, a dielectric-dependent PBE0, r²SCAN and PBEsol, all at HSE06's static structure, with no spin–orbit coupling. Even in the hybrids, a small isotropic part can be off by tens of per cent or more for that reason, as each record's tests on radicals show. Each cell has one k-point. For the same spin density a coupling goes as 1/S. Against measured couplings, HSE06's median error in size was 7% for nuclei other than transition-metal guests' own, which passed our check, and 39% for those, which missed it: d³ and d⁵ ions were too small, and the d⁷ and d⁸ ions of Co, Ni and Cu too large."], "members": [{"member": "F_O, S = 1/2", "note": "on site 1 of O's 3 kinds (3 Al at a mean 1.83 Å in the crystal) and site 3 of O's 3 kinds (3 Al at a mean 1.79 Å in the crystal)", "HSE06": -74.9, "DD-PBE0": -75.0, "r²SCAN": -78.0, "PBEsol": -77.5}, {"member": "H_i, S = 1/2", "note": "on site 3 of O's 3 kinds (3 Al at a mean 1.79 Å in the crystal); never the lowest charge", "HSE06": -58.3, "DD-PBE0": -58.6, "r²SCAN": -60.9, "PBEsol": -58.7}, {"member": "Hf_Al, S = 1/2", "note": "on site 2 of Al's 2 kinds (6 O at a mean 1.93 Å in the crystal) and site 3 of O's 3 kinds (3 Al at a mean 1.79 Å in the crystal)", "HSE06": -46.0, "DD-PBE0": -46.1, "r²SCAN": -49.8, "PBEsol": -45.7}, {"member": "Mg_Al, S = 1/2", "note": "on site 1 of O's 3 kinds (3 Al at a mean 1.83 Å in the crystal) and site 2 of Al's 2 kinds (6 O at a mean 1.93 Å in the crystal); never the lowest charge", "HSE06": -45.6, "DD-PBE0": -46.3, "r²SCAN": -47.6, "PBEsol": -43.6}, {"member": "N_O, S = 1/2", "note": "on site 1 of O's 3 kinds (3 Al at a mean 1.83 Å in the crystal) and site 2 of O's 3 kinds (4 Al at a mean 1.93 Å in the crystal); never the lowest charge", "HSE06": -45.7, "DD-PBE0": -46.3, "r²SCAN": -47.5, "PBEsol": -43.8}, {"member": "Si_Al, S = 1/2", "note": "on site 1 of Al's 2 kinds (4 O at a mean 1.77 Å in the crystal) and site 3 of O's 3 kinds (3 Al at a mean 1.79 Å in the crystal)", "HSE06": -62.2, "DD-PBE0": -62.3, "r²SCAN": -64.4, "PBEsol": -64.1}, {"member": "v_Al, S = 1/2", "note": "on site 1 of Al's 2 kinds (4 O at a mean 1.77 Å in the crystal) and site 1 of O's 3 kinds (3 Al at a mean 1.83 Å in the crystal)", "HSE06": -316.0, "DD-PBE0": -326.0, "r²SCAN": -358.0, "PBEsol": -242.0}], "agreement": {"margin": 1.0, "all methods": {"on_each_member's_sign": {"agree": 7, "disagree": 0}, "on_each_pair's_order": {"agree": 18, "disagree": 0, "too_close_to_tell": 3}}, "DD-PBE0 against HSE06": {"on_each_member's_sign": {"agree": 7, "disagree": 0}, "on_each_pair's_order": {"agree": 18, "disagree": 0, "too_close_to_tell": 3}, "mean_difference": -1.7, "mean_absolute_difference_as_percent_of_the_mean_size": 1.8, "mean_absolute_difference_in_changes_between_members_as_percent_of_their_mean_size": 3.5}, "r²SCAN against HSE06": {"on_each_member's_sign": {"agree": 7, "disagree": 0}, "on_each_pair's_order": {"agree": 18, "disagree": 0, "too_close_to_tell": 3}, "mean_difference": -8.21, "mean_absolute_difference_as_percent_of_the_mean_size": 8.9, "mean_absolute_difference_in_changes_between_members_as_percent_of_their_mean_size": 14.1}, "PBEsol against HSE06": {"on_each_member's_sign": {"agree": 7, "disagree": 0}, "on_each_pair's_order": {"agree": 18, "disagree": 0, "too_close_to_tell": 3}, "mean_difference": 10.5, "mean_absolute_difference_as_percent_of_the_mean_size": 12.8, "mean_absolute_difference_in_changes_between_members_as_percent_of_their_mean_size": 27.1}}}]}